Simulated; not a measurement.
{"material": "amorphous Si₆₀Ta₄₀ oxynitride with 31% N", "family": "silicate, aluminate and oxynitride glasses", "design": {"Al": 0, "Mg": 0, "Sr": 0, "La": 0, "Y": 0, "Sc": 0, "Ta": 40, "Ti": 0, "nitrogen": 31}, "nominal_atomic_percent": {"Si": 20.66, "Ta": 13.77, "O": 45.25, "N": 20.33}, "method": "One small cell of this glass, which a learned potential quenched from the melt. r²SCAN in the DFT code relaxed the atoms without spin, in a cell whose volume the potential had set, and HSE06 was run on the result. A gap lies between a cell's highest filled and lowest empty levels at Γ, so tail and defect states count. The formation energy is from the elements' crystals and O₂ and N₂ molecules, with no correction. The quench is many orders of magnitude faster than any real melt's, and the glass has no hydrogen or pores, so a deposited film may be denser or lighter. This composition may crystallise, unmix or lose nitrogen when it is really melted.", "check_against_measurements": "None of these values has been checked against measurements.", "atoms_in_the_cell": {"N": 15, "O": 35, "Si": 15, "Ta": 11}, "shows_crystalline_order": false, "formation_energy_ev_per_atom": -2.266, "r2scan_gap_ev": 2.297, "hse06_gap_ev": 3.213, "relaxation": {"converged": true, "steps": 13, "energy_change_ev": -0.332, "largest_force_left_ev_per_angstrom": 0.055}, "structure_from_the_learned_potential": {"cubic_cell_side_angstrom": 10.273, "positions_angstrom": {"N": [[0.886, 9.573, 10.213], [5.839, 6.673, 7.466], [5.342, 1.079, 6.337], [3.657, 5.66, 1.419], [3.538, 9.555, 8.65], [9.007, 9.638, 4.206], [2.756, 2.519, 2.657], [6.184, 9.234, 8.021], [1.623, 4.718, 6.551], [3.609, 4.783, 4.455], [9.115, 1.194, 10.191], [3.697, 7.521, 3.53], [4.096, 4.263, 7.162], [4.071, 9.124, 5.777], [0.103, 1.22, 3.304]], "O": [[1.434, 2.264, 6.441], [1.254, 1.941, 9.241], [2.214, 4.291, 9.373], [7.67, 5.574, 1.472], [0.466, 3.02, 1.343], [5.76, 3.924, 2.647], [7.711, 1.007, 2.297], [8.941, 9.044, 8.576], [7.964, 1.856, 4.743], [6.805, 4.172, 5.726], [5.512, 7.74, 1.405], [6.199, 4.68, 9.451], [0.828, 3.677, 4.042], [0.888, 6.767, 0.131], [3.66, 0.634, 1.011], [2.889, 8.069, 0.958], [3.484, 6.867, 8.745], [8.083, 5.506, 7.857], [8.511, 9.034, 0.887], [6.523, 2.727, 7.995], [6.384, 1.003, 10.148], [9.397, 3.68, 5.954], [3.255, 6.853, 6.175], [1.52, 8.5, 5.026], [6.418, 9.458, 4.57], [7.676, 7.54, 3.284], [7.781, 6.996, 9.812], [4.648, 0.741, 3.641], [8.03, 7.847, 6.009], [9.537, 3.831, 9.514], [0.505, 8.221, 2.301], [2.306, 10.167, 3.028], [8.251, 4.095, 3.542], [3.745, 1.893, 8.649], [7.641, 3.185, 0.983]], "Si": [[5.111, 0.023, 5.071], [3.437, 0.946, 2.608], [3.988, 7.306, 1.984], [7.298, 4.162, 2.267], [0.719, 3.58, 5.681], [9.435, 9.776, 9.936], [1.013, 2.592, 2.833], [3.156, 5.207, 6.005], [1.241, 8.201, 0.853], [7.746, 8.575, 4.584], [7.623, 1.518, 0.738], [10.243, 2.492, 10.142], [8.073, 3.45, 5.053], [3.119, 8.006, 4.947], [8.7, 0.947, 3.607]], "Ta": [[7.456, 7.821, 7.85], [8.004, 5.003, 9.656], [7.378, 7.602, 1.411], [4.462, 8.216, 7.53], [5.582, 1.098, 8.149], [6.017, 4.642, 7.425], [0.654, 9.494, 3.68], [2.601, 5.973, 10.042], [3.886, 4.199, 2.796], [2.6, 0.423, 9.728], [2.505, 3.228, 7.803]]}}, "structure_relaxed_by_dft": {"cubic_cell_side_angstrom": 10.273, "positions_angstrom": {"N": [[0.913, 9.624, 10.196], [5.872, 6.678, 7.495], [5.315, 1.103, 6.36], [3.614, 5.673, 1.46], [3.72, 9.644, 8.699], [9.02, 9.616, 4.183], [2.756, 2.503, 2.664], [6.201, 9.254, 7.934], [1.634, 4.702, 6.51], [3.59, 4.804, 4.413], [9.13, 1.2, 10.224], [3.836, 7.657, 3.499], [4.058, 4.27, 7.169], [4.117, 9.104, 5.816], [0.124, 1.178, 3.331]], "O": [[1.306, 2.287, 6.497], [1.27, 1.974, 9.27], [2.145, 4.356, 9.373], [7.655, 5.582, 1.481], [0.461, 3.0, 1.392], [5.753, 3.906, 2.614], [7.728, 1.067, 2.322], [8.942, 9.063, 8.578], [8.009, 1.84, 4.788], [6.75, 4.11, 5.739], [5.52, 7.731, 1.288], [6.121, 4.733, 9.495], [0.829, 3.656, 4.041], [0.891, 6.807, 0.101], [3.691, 0.615, 1.028], [2.896, 8.071, 0.922], [3.489, 6.906, 8.79], [8.038, 5.255, 7.86], [8.495, 9.025, 0.851], [6.428, 2.749, 8.086], [6.416, 0.954, 10.143], [9.362, 3.755, 5.927], [3.308, 6.833, 6.147], [1.578, 8.46, 5.002], [6.448, 9.505, 4.61], [7.612, 7.585, 3.24], [7.826, 6.941, 9.757], [4.626, 0.745, 3.679], [8.034, 7.826, 5.971], [9.574, 3.839, 9.556], [0.515, 8.211, 2.271], [2.303, 10.135, 3.02], [8.218, 4.061, 3.533], [3.691, 1.938, 8.657], [7.628, 3.2, 0.946]], "Si": [[5.121, 0.031, 5.096], [3.43, 0.928, 2.621], [4.007, 7.33, 1.959], [7.289, 4.159, 2.245], [0.674, 3.596, 5.666], [9.446, 9.801, 9.923], [1.018, 2.545, 2.861], [3.163, 5.196, 5.991], [1.255, 8.238, 0.829], [7.747, 8.581, 4.566], [7.619, 1.502, 0.742], [10.249, 2.506, 10.178], [8.044, 3.44, 5.053], [3.19, 8.003, 4.931], [8.719, 0.938, 3.628]], "Ta": [[7.462, 7.863, 7.813], [7.955, 4.943, 9.651], [7.374, 7.581, 1.365], [4.508, 8.185, 7.549], [5.502, 1.059, 8.162], [6.009, 4.567, 7.468], [0.664, 9.455, 3.691], [2.598, 5.997, 10.065], [3.884, 4.168, 2.784], [2.665, 0.45, 9.723], [2.414, 3.248, 7.809]]}}, "run_times": ["a learned potential's quench at 7 K/ps in LAMMPS, 4 melts to a run, 4 runs (398 to 401 atoms): 2,813 to 4,245 s each on 4 vCPUs (AMD EPYC, Intel Xeon).", "a learned potential's quench of 6 small cells in LAMMPS (81 atoms): 158 s on 4 vCPUs (Intel Xeon).", "r²SCAN relaxation, 6 runs (76 to 84 atoms): 27 to 79 s each on 16 vCPUs (AMD EPYC, Intel Xeon).", "r²SCAN single point, 6 runs (76 to 84 atoms): 7 to 15 s each on 16 vCPUs (AMD EPYC, Intel Xeon).", "HSE06 single point, 6 runs (76 to 84 atoms): 20 to 32 s each on 16 vCPUs (AMD EPYC, Intel Xeon)."]}